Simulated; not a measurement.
{"formula": "Ca3ScRhO6", "space_group": "R-3c", "property": "elastic stiffness", "method": {"name": "r²SCAN, from the stresses under strains of about 1% with the atoms relaxed, at 0 K", "program": "dft", "known_error": "In our tests of r²SCAN on semiconductors and insulators without moments, the bulk modulus was typically 6% from the measured one (167 crystals), and the shear modulus 4%, mostly too high (57)."}, "notes": ["The constants are the independent ones, in Voigt's notation, with x along a and y in the plane of a and b.", "The first three moduli are a polycrystal's, as Hill's means of Reuss's and Voigt's bounds, and they give the sound speeds and the Debye temperature. The hydrostatic bulk modulus is a single crystal's, in the limit of zero pressure. The minimum conductivity is Cahill's estimate of what vibrations alone would carry in the same solid fully disordered, at high temperature, and isn't the crystal's.", "An elastically stable crystal can still have unstable vibrations.", "The remaining notes are on the crystal's structure and ground state.", "In our tests on compounds of Rh, Ir, Pd, Pt or Au with oxygen or a halogen, the gap in r²SCAN was typically 30 to 50% narrower than HSE06's, which may itself be too wide."], "structure": {"cell": {"a": 9.237, "c": 10.813}, "sites": [["Ca", "18e", 0.3682, 0, 0.25], ["Sc", "6a", 0, 0, 0.25], ["Rh", "6b", 0, 0, 0], ["O", "36f", 0.0227, 0.1821, 0.382]], "relaxed_in": "r²SCAN", "starting_structure": "a guess, made by putting other elements into another crystal's structure, and relaxing or resizing it with learned potentials"}, "values": {"bulk_modulus_GPa": 133, "shear_modulus_GPa": 67.1, "young_modulus_GPa": 172, "poisson_ratio": 0.28, "elastically_stable": true, "elastic_constants_GPa": {"C11": 207, "C12": 93.5, "C13": 78.2, "C33": 297, "C44": 70.6, "C14": 15.8}, "density_g_per_cm3": 4.54, "hydrostatic_bulk_modulus_GPa": 132, "bulk_modulus_bounds_GPa": [132, 135], "shear_modulus_bounds_GPa": [63.9, 70.3], "universal_anisotropy_index": 0.52, "bulk_over_shear_modulus": 1.99, "young_moduli_along_x_y_z_GPa": [151, 151, 256], "linear_compressibilities_along_x_y_z_per_TPa": [2.84, 2.84, 1.87], "longitudinal_sound_speed_km_per_s": 7.01, "transverse_sound_speed_km_per_s": 3.84, "mean_sound_speed_km_per_s": 4.29, "debye_temperature_K": 556, "minimum_lattice_thermal_conductivity_W_per_m_K": 1.6}, "ground_state": {"method": "r²SCAN", "program": "dft", "energy_above_hull_meV_per_atom": 0, "magnetic_order": "none"}, "run_times": {"this_property": ["r²SCAN relaxation in a fixed cell for the elastic constants, 5 runs (22 atoms, 108 k-points): from 10 s (1 step) to 25 s (4 steps) on 16 vCPUs (AMD EPYC), summing to 1.7 min."]}}